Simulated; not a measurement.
{"material": "Cmc2₁ Si₂N₂O(100) on P4₂/mnm ZnF₂(101)", "family": "junctions of semiconductors and insulators", "design": {"substrate": "ZnF2", "film": "Si2N2O", "fit": 1}, "method": "One abrupt interface between two stoichiometric slabs in vacuum, at 0 K, with the film strained to the substrate. Indices are on the axes of each space group's standard setting. Each crystal was relaxed beforehand in r²SCAN+rVV10 in VASP. The learned potential PET-MAD ranked its faces and endings, and with D3 chose the arrangement, and but for magnetic metals and some other magnets set the film's thinning and inner displacements and each slab's far face, which DFT holds as they are. r²SCAN+rVV10 in our DFT code (PAW, 480 eV, dipole correction) relaxed up to 6 Å on each side of the interface, and the same atoms of each slab alone, for up to three pairs of endings. The values are those of the pair with the highest work of separation less the cost of its two cuts, which is the potential's less what the bare slabs gain in DFT. That pair's bare film is then compared, by its shape, with a table, made once beforehand, of the substrates that this library's calculations relaxed for the same cut of its face. Here the most like of them lies clearly above the lowest in a cell that tiles this one, of those with no more paired anions. So the film is also started from that lowest slab, strained to fit, and relaxed and run in the same way as the search's. It ends 0.47 J/m² lower, so the work of separation, the film's bare levels and the dipole are that film's. The field that carries the film's band edges to the interface in the joined cell is still fitted with the search's own film. Band edges are those of the unstrained bulk crystals in HSE06, plus any spin–orbit shift, lined up by the atoms' potentials in each slab's middle, and followed to the interface along any field there. The spin–orbit shifts of ZnF₂ are from r²SCAN in VASP.", "check_against_measurements": {"summary": "The valence offsets were compared with published measurements on 103 pairs, whatever face was measured, and the conduction offsets on 40, many of them derived from measured gaps. They were 0.91 and 0.93 eV off (root mean square). Half of the valence offsets were within 0.38 eV, but 19 missed by over 1 eV, and the worst by 3.9 eV. Sorted afterwards, those with a face that is said to be made neutral by a partly filled plane, or with a warning of a field, did no better than predicting no change, and those with a gap of over 6 eV were about 1.2 eV off. The work and the dipole are unchecked. About a fifth of the library was added after this comparison: most of its magnets, ordered alloys and semimetals, every crystal of over 24 atoms, and those with Pr, Nd or a noble gas.", "properties": {"valence offset": {"bar": "missed, with a mean error in a change of 0.92 eV, against a bar of 0.35 and 1.76 for predicting no change", "least_change_taken_as_resolved": "0.95 eV"}, "conduction offset": {"bar": "missed, with a mean error in a change of 0.70 eV, against a bar of 0.35 and 1.42 for predicting no change", "least_change_taken_as_resolved": "0.95 eV"}}}, "warnings": ["Nothing tests how far the two crystals would react in time, or whether this interface could be grown. Other faces, endings or oxygen contents can give very different values."], "caution": "Some of these results are doubtful; see the notes after them.", "substrate": {"formula": "ZnF2", "space_group": "P4_2/mnm", "lattice_lengths_A": [4.683, 4.683, 3.132], "face": "(101)", "cells_in_the_ending": 1, "outer_planes_before_relaxing": "F₂, Zn₂ at 0.8 Å, F₂ at 1.6 Å, F₂ at 2.6 Å", "on_the_relaxed_bare_face": "each element's outermost atom lies at a depth of 0.0 Å for F and 0.8 Å for Zn", "hse06_gap_eV": 6.15, "r2scan_rvv10_gap_without_spin_orbit_coupling_eV": 4.2, "spin_orbit_coupling_included": true, "bare_ionisation_energy_eV": 9.84, "bare_electron_affinity_eV": 3.69}, "film": {"formula": "Si2N2O", "space_group": "Cmc2_1", "lattice_lengths_A": [8.874, 5.489, 4.849], "face": "(100)", "cells_in_the_ending": 1, "outer_planes_before_relaxing": "O, Si₂ at 1.6 Å, N₂ at 1.9 Å, N₂ at 2.5 Å (the cut goes through a plane of O₂, and leaves it partly filled, with O)", "on_the_relaxed_bare_face": "each element's outermost atom lies at a depth of 0.0 Å for O, 1.2 Å for Si and 1.4 Å for N", "note": "The lattice lengths are the unstrained crystal's, and the bare levels the strained film's.", "hse06_gap_eV": 6.65, "r2scan_rvv10_gap_without_spin_orbit_coupling_eV": 5.54, "spin_orbit_coupling_included": false, "bare_ionisation_energy_eV": 8.04, "bare_electron_affinity_eV": 1.39}, "fit": "1 cell of Si₂N₂O(100) on 1 of ZnF₂(101), with [001] along [010], in 26.4 Å² and 92 atoms; the film is strained by +2.6% and −3.4% in the plane and −0.1% along its normal", "values": {"valence_offset_eV": 0.96, "conduction_offset_eV": 1.46, "work_of_separation_J_per_m2": 2.26, "shortest_distance_across_A": 1.64, "interface_dipole_eV": -0.83, "alignment": "staggered (type II), with the lower conduction edge in ZnF₂ and the higher valence edge in Si₂N₂O"}, "standard_errors": {}, "definitions": {"valence_offset_eV": "The film's valence edge less the substrate's.", "conduction_offset_eV": "The film's conduction edge less the substrate's.", "work_of_separation_J_per_m2": "The energy to part the interface into two relaxed slabs, with the film still strained.", "shortest_distance_across_A": "The shortest distance between an atom of the substrate and one of the film.", "interface_dipole_eV": "How far joining raises the film's levels against the substrate's, from where a common vacuum level puts them."}, "search": ["the learned potential PET-MAD, with D3's dispersion, relaxed 32 placings, and has a work of separation of 2.71 J/m² for this one, against its own bare slabs", "ZnF₂ ends, before relaxing and in one cell of its face, in F₂, Zn₂ at 0.8 Å, F₂ at 1.6 Å, F₂ at 2.6 Å", "Si₂N₂O ends, before relaxing and in one cell of its face, in O, Si₂ at 1.6 Å, N₂ at 1.9 Å, N₂ at 2.5 Å (the cut goes through a plane of O₂, and leaves it partly filled, with O)"], "other_endings": [], "bonding": "shortest distance across 1.64 Å (Si–F, the film's atom first); contacts within 1.17 times their covalent radii and 0.7 Å of both atoms' shortest: Si–F 3.8 per nm² at 1.64 Å, O–Zn 7.6 per nm² at 2.01–2.07 Å", "structure": {"cell_A": [[4.683, 0.0, 0.0], [0.0, 5.634, 0.0], [0.0, 0.0, 53.76]], "symbols": "F F Zn Zn F F F F Zn Zn F F F F Zn Zn F F F F Zn Zn F F F F Zn Zn F F F F Zn Zn F F F F Zn Zn F F O Si Si N N N N Si Si O O Si Si N N N N Si Si O O Si Si N N N N Si Si O O Si Si N N N N Si Si O O Si Si N N N N Si Si O", "substrate_atoms": 42, "positions_from_the_learned_potential_A": [[1.4, 3.61, 6.89], [0.94, 0.8, 6.89], [0.14, 4.87, 7.67], [2.2, 2.05, 7.67], [3.27, 0.37, 8.34], [3.75, 3.18, 8.34], [1.42, 1.88, 9.52], [0.92, 4.7, 9.52], [4.65, 3.05, 10.21], [2.38, 0.24, 10.21], [3.26, 4.24, 11.01], [3.77, 1.42, 11.01], [1.42, 0.15, 12.04], [0.92, 2.97, 12.04], [0.0, 1.33, 12.82], [2.34, 4.15, 12.82], [3.26, 2.51, 13.61], [3.76, 5.33, 13.61], [1.42, 4.04, 14.64], [0.92, 1.23, 14.64], [0.0, 5.22, 15.43], [2.34, 2.41, 15.43], [3.26, 0.77, 16.22], [3.76, 3.59, 16.22], [1.42, 2.3, 17.24], [0.92, 5.12, 17.24], [0.0, 3.48, 18.03], [2.34, 0.67, 18.03], [3.26, 4.66, 18.82], [3.76, 1.84, 18.82], [1.39, 0.57, 19.86], [0.97, 3.28, 19.8], [4.66, 1.77, 20.68], [2.39, 4.57, 20.57], [3.26, 2.99, 21.62], [3.66, 0.25, 21.44], [1.08, 4.38, 22.02], [0.87, 1.54, 22.75], [0.02, 5.44, 23.26], [2.05, 3.16, 23.27], [3.1, 1.82, 24.65], [3.02, 4.84, 23.84], [3.2, 4.62, 46.87], [2.87, 4.81, 45.41], [0.45, 0.81, 44.83], [1.22, 4.98, 44.82], [3.51, 0.77, 44.78], [3.5, 3.62, 44.23], [1.19, 2.19, 44.3], [0.46, 3.73, 43.91], [2.85, 2.09, 43.9], [3.09, 1.72, 42.33], [0.78, 4.01, 42.33], [2.81, 2.04, 40.76], [0.47, 3.72, 40.77], [1.15, 2.17, 40.4], [3.5, 3.58, 40.4], [3.5, 0.76, 39.83], [1.16, 4.99, 39.83], [0.47, 0.9, 39.46], [2.81, 4.85, 39.46], [3.1, 4.54, 37.9], [0.76, 1.22, 37.9], [2.81, 4.85, 36.33], [0.47, 0.9, 36.33], [1.15, 4.99, 35.97], [3.5, 0.77, 35.97], [3.5, 3.58, 35.4], [1.16, 2.17, 35.4], [0.47, 3.72, 35.03], [2.81, 2.04, 35.03], [3.1, 1.72, 33.47], [0.76, 4.04, 33.47], [2.81, 2.04, 31.9], [0.47, 3.72, 31.9], [1.15, 2.17, 31.54], [3.5, 3.58, 31.54], [3.5, 0.76, 30.97], [1.16, 4.99, 30.96], [0.47, 0.9, 30.6], [2.81, 4.85, 30.6], [3.12, 4.54, 29.04], [0.75, 1.21, 29.04], [2.83, 4.82, 27.47], [0.5, 0.86, 27.47], [1.18, 4.95, 27.12], [3.53, 0.72, 27.07], [3.54, 3.53, 26.59], [1.18, 2.14, 26.54], [0.5, 3.7, 26.12], [2.83, 2.03, 26.24], [0.74, 3.96, 24.57]], "relaxed_positions_A": [[1.4, 3.61, 6.89], [0.94, 0.8, 6.89], [0.14, 4.87, 7.67], [2.2, 2.05, 7.67], [3.27, 0.37, 8.34], [3.75, 3.18, 8.34], [1.42, 1.88, 9.52], [0.92, 4.7, 9.52], [4.65, 3.05, 10.21], [2.38, 0.24, 10.21], [3.26, 4.24, 11.01], [3.77, 1.42, 11.01], [1.42, 0.15, 12.04], [0.92, 2.97, 12.04], [0.0, 1.33, 12.82], [2.34, 4.15, 12.82], [3.26, 2.51, 13.61], [3.76, 5.33, 13.61], [1.42, 4.04, 14.64], [0.92, 1.23, 14.64], [0.0, 5.22, 15.43], [2.34, 2.41, 15.43], [3.26, 0.77, 16.22], [3.76, 3.59, 16.22], [1.42, 2.3, 17.24], [0.92, 5.12, 17.24], [0.0, 3.48, 18.03], [2.34, 0.67, 18.03], [3.26, 4.66, 18.82], [3.76, 1.84, 18.82], [1.38, 0.57, 19.85], [0.98, 3.28, 19.78], [4.67, 1.78, 20.7], [2.39, 4.57, 20.58], [3.26, 2.99, 21.6], [3.67, 0.24, 21.42], [1.06, 4.35, 22.0], [0.87, 1.53, 22.74], [0.03, 5.43, 23.25], [2.04, 3.16, 23.28], [3.09, 1.83, 24.64], [3.01, 4.84, 23.8], [3.2, 4.64, 46.87], [2.87, 4.83, 45.41], [0.45, 0.82, 44.83], [1.21, 5.0, 44.82], [3.5, 0.79, 44.78], [3.5, 3.63, 44.23], [1.19, 2.21, 44.3], [0.46, 3.75, 43.91], [2.85, 2.1, 43.9], [3.08, 1.73, 42.33], [0.78, 4.02, 42.33], [2.81, 2.05, 40.77], [0.47, 3.73, 40.77], [1.15, 2.19, 40.4], [3.5, 3.6, 40.4], [3.5, 0.78, 39.83], [1.15, 5.0, 39.83], [0.47, 0.91, 39.47], [2.81, 4.87, 39.46], [3.1, 4.55, 37.9], [0.76, 1.24, 37.9], [2.81, 4.87, 36.33], [0.47, 0.91, 36.33], [1.15, 5.0, 35.97], [3.5, 0.78, 35.97], [3.5, 3.6, 35.4], [1.15, 2.18, 35.4], [0.47, 3.73, 35.03], [2.81, 2.05, 35.03], [3.1, 1.73, 33.47], [0.76, 4.05, 33.47], [2.81, 2.05, 31.9], [0.47, 3.73, 31.9], [1.15, 2.19, 31.54], [3.5, 3.6, 31.54], [3.5, 0.78, 30.97], [1.15, 5.0, 30.96], [0.47, 0.91, 30.6], [2.81, 4.87, 30.6], [3.12, 4.55, 29.04], [0.76, 1.23, 29.03], [2.82, 4.82, 27.47], [0.49, 0.87, 27.47], [1.16, 4.96, 27.12], [3.52, 0.72, 27.07], [3.52, 3.55, 26.58], [1.16, 2.14, 26.51], [0.48, 3.71, 26.11], [2.82, 2.04, 26.24], [0.73, 3.98, 24.56]], "largest_force_eV_per_A": 0.05}, "notes_on_the_results": {"warnings": ["Alone, the slab of Si₂N₂O has states deep in its gap, as a face that isn't fully reconstructed does. Its bare levels, the dipole and the work may therefore be far from a real surface's, and so may the line-up where the crystals hardly bond.", "The crystals have begun to react or mix, and the values include that. These atoms have lost at least half of their shortest bonds to their own crystal, and are bonded to the other: 1 F of ZnF₂ (from Zn to Si).", "Alone, the slab of Si₂N₂O has rearranged, moving an atom of O by 1.5 Å. Its bare levels are that slab's, and the work is measured against it.", "The joined cell is the search's own, and wasn't started again from the lower bare film, so it may not be the lowest. A lower one would have a higher work, and could have another line-up and dipole.", "The comparison with measurements had each search's own bare slabs and joined cell, so it doesn't test a work that is found this way."]}, "run_times": ["structure search with the learned potential PET-MAD and D3 (92 atoms): 313 s on 16 vCPUs (AMD EPYC).", "r²SCAN+rVV10 potentials and edges of a bulk crystal in our DFT code, 2 runs (6 to 10 atoms): 5 to 12 s each on 16 vCPUs (AMD EPYC).", "HSE06 band edges of a bulk crystal in our DFT code, 2 runs (6 to 10 atoms): 7 s each on 16 vCPUs (AMD EPYC).", "r²SCAN+rVV10 relaxation of a slab in our DFT code, 3 runs (42 to 92 atoms): 27 to 205 s each on 16 vCPUs (AMD EPYC, Intel Xeon).", "r²SCAN+rVV10 single point of a slab in our DFT code, 3 runs (42 to 92 atoms): 18 to 76 s each on 16 vCPUs (AMD EPYC, Intel Xeon).", "r²SCAN+rVV10 relaxation of the film that starts from the table's slab in our DFT code (50 atoms): 145 s on 16 vCPUs (Intel Xeon).", "r²SCAN+rVV10 single point of the film that starts from the table's slab in our DFT code (50 atoms): 53 s on 16 vCPUs (Intel Xeon).", "HSE06 band edges of ZnF₂, at listed points and over the zone, in our DFT code (6 atoms): 7 s on 16 vCPUs (AMD EPYC).", "HSE06 band edges of Si₂N₂O, at listed points and over the zone, in our DFT code (10 atoms): 11 s on 16 vCPUs (AMD EPYC)."]}